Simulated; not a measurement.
{"formula": "CaY2Ag6", "space_group": "P6/mmm", "property": "Bader charges", "method": {"name": "r²SCAN, with Bader's analysis of the density", "program": "our DFT code", "known_error": "In our tests on over 100 crystals, our DFT code's and VASP's mean charges of an element differed by 0.01 e in the median, and by about 0.3 e at most, in perchlorates, where our DFT code's match a calculation with all the electrons."}, "notes": ["A Bader charge is not an oxidation state: in a salt it's usually smaller, and in an alloy it also counts how the atoms share the space.", "Our own script averages the atoms' charges, and gives any maximum of the density on a bond between two like atoms of a non-metal or metalloid to those atoms.", "Electrons between the atoms, as in an electride, count as an atom's unless the density has a maximum there."], "structure": {"cell": {"a": 8.163, "c": 3.494}, "sites": [["Ca", "1a", 0, 0, 0], ["Y", "2c", "1/3", "2/3", 0], ["Ag", "6k", 0.3344, 0, 0.5]], "relaxed_in": "r²SCAN", "starting_structure": "a guess, made by putting other elements into a known structure and scaling its cell"}, "values": {"mean_charges_e": {"Ca": 1.39, "Y": 1.67, "Ag": -0.79}, "mean_basin_volumes_Å3": {"Ca": 14.5, "Y": 17.1, "Ag": 25.5}}, "ground_state": {"method": "r²SCAN", "program": "our DFT code", "energy_above_hull_meV_per_atom": 56, "magnetic_order": "none"}, "run_times": {"this_property": ["Our DFT code, r²SCAN single point with Bader charges (9 atoms, 504 k-points): 15 s on 4 vCPUs (AMD EPYC)."]}}